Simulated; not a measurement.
{"formula": "Ca4MgSi2N6", "space_group": "Fddd", "property": "Raman spectrum", "method": {"name": "harmonic modes at Γ, from force constants, Born charges and Raman tensors by perturbation theory in r²SCAN, with Placzek's formula for a powder's areas at 532 nm and 300 K, off resonance", "program": "The DFT code, with our own scripts for the modes, their symmetries and their areas", "known_error": "In our tests on 40 insulators, half of 110 measured Raman lines were met within 1.4%, and nine in ten within 7%; the line of largest area was the one that is measured strongest in 8 of 10 crystals (whose spectra we took from memory), and no efficiency was set against a measured one."}, "notes": ["Strongest means of largest area. Widths aren't calculated, and a narrow line may stand taller.", "Only a few kinds of bond are examined in naming a mode's motion, so it may also stretch others.", "The remaining notes are on the crystal's structure and ground state.", "The gap in r²SCAN is typically 20 to 30% too narrow, by our tests."], "values": {"lines_allowed_by_symmetry": 39, "strongest_line_cm-1": 725, "strongest_line_percent_of_area": 19, "strongest_line_efficiency_1e-9_per_cm_per_sr": 75, "total_efficiency_1e-9_per_cm_per_sr": 390, "lines": [{"frequency_cm-1": 116, "symmetry": "B3g", "area_percent_of_strongest": "<1", "kinetic_energy_and_motion": "N 45%, Si 31%; shifts Si₂N₆ groups"}, {"frequency_cm-1": 129, "symmetry": "B3g", "area_percent_of_strongest": 18, "kinetic_energy_and_motion": "Ca 80%, N 19%"}, {"frequency_cm-1": 130, "symmetry": "B2g", "area_percent_of_strongest": 2, "kinetic_energy_and_motion": "Ca 62%, Mg 34%"}, {"frequency_cm-1": 134, "symmetry": "B1g", "area_percent_of_strongest": 13, "kinetic_energy_and_motion": "Ca 89%"}, {"frequency_cm-1": 151, "symmetry": "Ag", "area_percent_of_strongest": 12, "kinetic_energy_and_motion": "Ca 99%"}, {"frequency_cm-1": 171, "symmetry": "B2g", "area_percent_of_strongest": "<1", "kinetic_energy_and_motion": "Ca 63%, Mg 28%"}, {"frequency_cm-1": 181, "symmetry": "B2g", "area_percent_of_strongest": 3, "kinetic_energy_and_motion": "Ca 38%, Si 31%, N 30%; shifts Si₂N₆ groups"}, {"frequency_cm-1": 192, "symmetry": "B3g", "area_percent_of_strongest": 3, "kinetic_energy_and_motion": "Ca 75%, N 24%"}, {"frequency_cm-1": 198, "symmetry": "B1g", "area_percent_of_strongest": 5, "kinetic_energy_and_motion": "Ca 66%, Mg 18%"}, {"frequency_cm-1": 203, "symmetry": "B2g", "area_percent_of_strongest": 3, "kinetic_energy_and_motion": "Ca 61%, Mg 23%"}, {"frequency_cm-1": 208, "symmetry": "B3g", "area_percent_of_strongest": "<1", "kinetic_energy_and_motion": "Ca 64%, N 28%"}, {"frequency_cm-1": 230, "symmetry": "B1g", "area_percent_of_strongest": "<1", "kinetic_energy_and_motion": "N 75%, Si 23%"}, {"frequency_cm-1": 249, "symmetry": "Ag", "area_percent_of_strongest": 38, "kinetic_energy_and_motion": "Ca 100%"}, {"frequency_cm-1": 260, "symmetry": "B1g", "area_percent_of_strongest": 2, "kinetic_energy_and_motion": "N 48%, Mg 27%, Si 15%"}, {"frequency_cm-1": 260, "symmetry": "B2g", "area_percent_of_strongest": 1, "kinetic_energy_and_motion": "N 42%, Si 27%, Ca 26%; turns Si₂N₆ groups"}, {"frequency_cm-1": 288, "symmetry": "B2g", "area_percent_of_strongest": 8, "kinetic_energy_and_motion": "Ca 62%, N 33%"}, {"frequency_cm-1": 289, "symmetry": "B3g", "area_percent_of_strongest": 20, "kinetic_energy_and_motion": "Ca 98%"}, {"frequency_cm-1": 317, "symmetry": "B1g", "area_percent_of_strongest": "<1", "kinetic_energy_and_motion": "N 44%, Ca 29%, Si 22%"}, {"frequency_cm-1": 319, "symmetry": "B2g", "area_percent_of_strongest": "<1", "kinetic_energy_and_motion": "Ca 78%"}, {"frequency_cm-1": 325, "symmetry": "B3g", "area_percent_of_strongest": 21, "kinetic_energy_and_motion": "Ca 66%, N 32%"}, {"frequency_cm-1": 373, "symmetry": "B1g", "area_percent_of_strongest": "<1", "kinetic_energy_and_motion": "Mg 46%, N 29%, Si 22%; stretches Mg–N"}, {"frequency_cm-1": 405, "symmetry": "Ag", "area_percent_of_strongest": "<1", "kinetic_energy_and_motion": "N 97%; bends Si₂N₆ groups"}, {"frequency_cm-1": 420, "symmetry": "B3g", "area_percent_of_strongest": 27, "kinetic_energy_and_motion": "N 99%; bends Si₂N₆ groups"}, {"frequency_cm-1": 451, "symmetry": "B3g", "area_percent_of_strongest": "<1", "kinetic_energy_and_motion": "Mg 74%, N 20%; stretches Mg–N"}, {"frequency_cm-1": 453, "symmetry": "B2g", "area_percent_of_strongest": 44, "kinetic_energy_and_motion": "N 59%, Si 34%; bends Si₂N₆ groups"}, {"frequency_cm-1": 478, "symmetry": "Ag", "area_percent_of_strongest": 14, "kinetic_energy_and_motion": "N 79%, Si 21%; bends Si₂N₆ groups"}, {"frequency_cm-1": 485, "symmetry": "B2g", "area_percent_of_strongest": "<1", "kinetic_energy_and_motion": "N 91%; bends Si₂N₆ groups"}, {"frequency_cm-1": 490, "symmetry": "B1g", "area_percent_of_strongest": 17, "kinetic_energy_and_motion": "Si 54%, N 45%; bends Si₂N₆ groups"}, {"frequency_cm-1": 494, "symmetry": "B3g", "area_percent_of_strongest": "<1", "kinetic_energy_and_motion": "N 85%; bends Si₂N₆ groups"}, {"frequency_cm-1": 564, "symmetry": "B1g", "area_percent_of_strongest": 14, "kinetic_energy_and_motion": "N 84%; bends Si₂N₆ groups"}, {"frequency_cm-1": 612, "symmetry": "Ag", "area_percent_of_strongest": 60, "kinetic_energy_and_motion": "N 70%, Si 30%; bends Si₂N₆ groups"}, {"frequency_cm-1": 628, "symmetry": "B1g", "area_percent_of_strongest": 12, "kinetic_energy_and_motion": "N 94%; stretches Si–N antisymmetrically"}, {"frequency_cm-1": 709, "symmetry": "B3g", "area_percent_of_strongest": "<1", "kinetic_energy_and_motion": "N 59%, Si 36%; stretches Si–N"}, {"frequency_cm-1": 725, "symmetry": "Ag", "area_percent_of_strongest": 100, "kinetic_energy_and_motion": "N 84%, Si 16%; stretches Si–N symmetrically"}, {"frequency_cm-1": 728, "symmetry": "B2g", "area_percent_of_strongest": "<1", "kinetic_energy_and_motion": "Si 50%, N 48%; stretches Si–N"}, {"frequency_cm-1": 823, "symmetry": "B3g", "area_percent_of_strongest": "<1", "kinetic_energy_and_motion": "N 88%; stretches Si–N symmetrically"}, {"frequency_cm-1": 842, "symmetry": "B2g", "area_percent_of_strongest": 40, "kinetic_energy_and_motion": "N 65%, Si 35%; stretches Si–N antisymmetrically"}, {"frequency_cm-1": 893, "symmetry": "Ag", "area_percent_of_strongest": 38, "kinetic_energy_and_motion": "N 69%, Si 31%; stretches Si–N symmetrically"}, {"frequency_cm-1": 939, "symmetry": "B1g", "area_percent_of_strongest": "<1", "kinetic_energy_and_motion": "N 64%, Si 35%; stretches Si–N antisymmetrically"}], "optical_modes_by_where_symmetry_allows_them": {"Raman": "7Ag + 10B1g + 11B2g + 11B3g", "infrared": "9B1u + 10B2u + 10B3u", "neither Raman nor infrared": "7Au"}, "mean_electronic_permittivity": 4.69}, "structure": {"origin_choice": 2, "cell": {"a": 7.559, "b": 9.624, "c": 19.273}, "sites": [["Ca", "16g", 0.125, 0.125, 0.2876], ["Ca", "16g", 0.125, 0.125, 0.4729], ["Mg", "8a", 0.125, 0.125, 0.125], ["Si", "16e", 0.4682, 0.125, 0.125], ["N", "16f", 0.125, 0.4852, 0.125], ["N", "32h", 0.0884, 0.371, 0.4481]], "relaxed_in": "r²SCAN", "starting_structure": "a guess, made by putting other elements into another crystal's structure, and relaxing or resizing it with learned potentials"}, "ground_state": {"method": "r²SCAN", "program": "dft", "energy_above_hull_meV_per_atom": 0, "magnetic_order": "none"}, "notes_on_the_results": {"notes": ["In the vibration at 725 cm⁻¹, with the largest move of an atom taken as 0.1 Å, the first-order changes of length include 0.00 to +0.10 Å for Si–N (1.72 to 1.79 Å long, and changing most at 1.79) and −0.04 to 0.00 Å for Ca–N (2.36 to 2.74 Å long, and changing most at 2.74).", "For the three strongest lines, the sites with at least 15% of the kinetic energy are: N1 (77%) and Si (16%) in the Ag line at 725 cm⁻¹; N2 (54%), Si (30%) and N1 (16%) in the Ag line at 612 cm⁻¹; N2 (58%) and Si (34%) in the B2g line at 453 cm⁻¹. An element's sites are numbered in the structure's order.", "A separate calculation of its harmonic spectrum, by frozen waves, found no imaginary mode at its own wavevectors."]}, "run_times": {"this_property": ["r²SCAN DFPT Γ-point phonons, permittivity and Born charges with their ground state (26 atoms, 32 k-points, further k-points of its own for the field's response): 43 s on 16 vCPUs (AMD EPYC).", "r²SCAN DFPT Raman tensors and χ⁽²⁾ with their ground state (26 atoms, 3×3×3 k-mesh, further k-points of its own for the field's response): 2.5 min on 16 vCPUs (Intel Xeon).", "Together these used 51 vCPU-minutes."]}}